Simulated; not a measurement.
{"property": "nucleation of a metal on a surface: a small cluster", "metal": "Pd", "atoms": 2, "substrate": "Ru(0001), with a full layer of H in fcc hollows", "series": ["Pd clusters on Ru(0001), with a full layer of H in fcc hollows, by the number of atoms", "Clusters of 2 atoms on Ru(0001), with a full layer of H in fcc hollows, by the metal", "Clusters of 2 Pd atoms, by the substrate"], "slab": "The slab was cut from the bulk crystal, with 4 atomic layers. The lowest 2 are held at the bulk's places. Its cell has 80 atoms.", "method": "Plane-wave PAW DFT, with a dipole correction, a 3×3 k-mesh and 0.15 eV of Gaussian smearing, from which the energies are extrapolated to none. r²SCAN+rVV10 (cutoff 510 eV) chose the structures. RPBE (510 eV) and PBEsol (510 eV) relaxed those again wherever they give a value, with no wider search. All are on r²SCAN+rVV10's lattice. In the DFT code each final energy had a search for lower electronic states with collinear spins, which doesn't try every magnetic order. There is no spin–orbit, zero-point or thermal term, and no vibrations were calculated. The free atom is in each method's lowest state, which needn't be the real atom's.", "search": "The learned potentials PET-MAD-S v1.6.0 and PET-OMat-S v1.0.0 (with D3) and a third one relaxed 430 random, grown and altered starts, and any that split or came within 4.3 Å of its periodic image was dropped. r²SCAN+rVV10 at 450 eV on a 2×2 k-mesh shifted off Γ began to relax 8 of their low structures, and went on with 2, of which 1 had the full settings. A potential also chose some of the relaxations' steps, but every structure here ends on DFT's own forces (at most 0.06 eV/Å, or 0.08 in the other relaxed methods).", "definitions": "On the learned potentials most of this metal's clusters break bonds of this surface, so flat and heaped ones aren't compared. The energies are of the lowest structure that was met by relaxing clusters onto the surface, and include any reaction, so the binding against free atoms is only a lower bound. A positive binding is a gain.", "known_errors": "This method missed our own marks against measurements. In r²SCAN+rVV10, dimers' binding on metals had a median error of 47% (0.09 eV; always guessing the measured median gives 34%), too strong in 6 of 14, with the right sign in 10 of 11 changes over 0.1 eV. Lone atoms' binding, nearly all on metals, had a median error of 26% (0.53 eV; always guessing the measured median gives 15%), too strong in 21 of 26, with the right sign in 48 of 62 changes over 0.1 eV. Whether the flat cluster of six is the lower gave the observed wetting in 50 of 59 pairs, and wrongly said 'wets' in 9 and 'does not wet' in 0, while guessing that metals alone are wetted gets 50. No nitride, silica or passivated face was among these. A search of twice the effort from another seed, on 5 random pairs of this sort, ended over 0.1 eV lower for 3 of 10 structures and as much higher for 1 (by at most 0.6 eV, or 4% of that one's binding against free atoms).", "doubts": ["Bulk Pd is magnetic in r²SCAN+rVV10 and RPBE, which the real metal isn't.", "Some of these results are doubtful; see the notes after them."], "energies_eV": {"binding per atom, against lone adatoms": {"r²SCAN+rVV10": 0.35, "RPBE": 0.29, "PBEsol": 0.33}, "energy per atom over the bulk metal": {"r²SCAN+rVV10": 0.69, "RPBE": 0.44, "PBEsol": 0.66}, "binding per atom, against free atoms": {"r²SCAN+rVV10": 3.75, "RPBE": 2.65, "PBEsol": 3.78}}, "agreement_on_the_sign": {"binding per atom, against lone adatoms": "all 3 methods agree"}, "structures_in_r²SCAN+rVV10": {"surface_cell_ang": [[10.79, 0.0], [-5.39, 9.34]], "lowest": {"shape": "a line", "distances_between_neighbours_ang": [2.68], "each_atom's_nearest_in_the_slab_ang": ["H 1.73, H 1.82, Ru 2.63, Ru 2.74, Ru 2.74", "H 1.73, H 1.82, Ru 2.63, Ru 2.74, Ru 2.74"], "heights_over_the_clean_slab's_highest_atom_but_H_ang": [2.19, 2.19], "slab_bonds_parted": {"H–Ru": 3}, "largest_move_of_a_slab_atom_but_H_ang": 0.05, "bader_charge_e": 0.13, "atoms'_Hirshfeld_moments_muB": [0.0, 0.0], "moment_of_the_cell_muB": 0.0, "work_function_eV": 4.9, "binding_within_the_cluster_lifted_off_and_frozen_eV": 1.38, "binding_of_that_frozen_cluster_to_the_slab_eV": 6.12, "distance_to_its_periodic_image_ang": 8.1, "atoms_from_its_middle_ang": ["Pd 0.67 1.16 0.00", "Pd -0.67 -1.16 0.00"], "nearest_slab_atoms_ang": ["H 0.30 -0.17 1.04", "H 1.79 2.24 -0.95", "H -1.04 -2.67 -0.95", "H -2.20 -0.36 -1.09", "H -0.79 2.09 -1.09", "Ru 1.87 0.47 -2.24", "Ru 0.53 -1.86 -2.24", "Ru -0.80 0.46 -2.20", "Ru 0.54 2.80 -2.19", "Ru -2.16 -1.87 -2.19", "H 3.21 -0.31 -1.17", "H 1.87 -2.63 -1.17"]}}, "lone_adatom": {"binding_against_the_free_atom_eV": {"r²SCAN+rVV10": 3.4, "RPBE": 2.36, "PBEsol": 3.45}, "in_r²SCAN+rVV10": {"each_atom's_nearest_in_the_slab_ang": ["H 1.92, H 1.92, H 1.92, Ru 2.71, Ru 2.71, Ru 2.71"], "heights_over_the_clean_slab's_highest_atom_but_H_ang": [2.2], "largest_move_of_a_slab_atom_but_H_ang": 0.02, "bader_charge_e": 0.07, "atoms'_Hirshfeld_moments_muB": [0.0], "moment_of_the_cell_muB": 0.0, "work_function_eV": 4.53}}, "free_atom's_unpaired_electrons": {"r²SCAN+rVV10": 0.0, "RPBE": 0.0, "PBEsol": 0.0}, "bulk_metal_cohesive_energy_eV": {"r²SCAN+rVV10": 4.44, "RPBE": 3.09, "PBEsol": 4.44}, "clean_slab_in_r²SCAN+rVV10": {"work_function_eV": 5.06}, "notes_on_the_results": {"doubts": ["On the learned potentials, bonds of the slab parted under 75% of the clusters of four that were let down on it. Such structures are many, so a lower one may well have been missed, for the lone adatom too."]}, "run_times": ["relaxations with a learned potential, and not DFT, 3 runs (81 to 82 atoms): 2 to 8 s each on one shared H100.", "search for a cluster's structures on the learned potential PET-MAD-S v1.6.0, 2 runs (81 to 82 atoms): 273 to 558 s each on 8 vCPUs (AMD EPYC, Intel Xeon).", "search for a cluster's structures on the learned potential PET-OMat-S v1.0.0, 2 runs (81 to 82 atoms): 162 to 276 s each on 8 vCPUs (AMD EPYC, Intel Xeon).", "r²SCAN+rVV10 points of a first look at a cluster, in the DFT code, 4 runs (81 to 82 atoms): 79 to 99 s each on 8 vCPUs (AMD EPYC, AMD EPYC 9755, Intel Xeon).", "r²SCAN+rVV10 points of a first look at a cluster (first steps chosen on PET-MAD-S v1.6.0, corrected to them), in the DFT code, 4 runs (81 to 82 atoms): 78 to 101 s each on 8 vCPUs (AMD EPYC, AMD EPYC 9755).", "r²SCAN+rVV10 points of a first look at a cluster (first steps chosen on PET-OMat-S v1.0.0, corrected to them), in the DFT code, 3 runs (81 to 82 atoms): 92 to 136 s each on 8 vCPUs (AMD EPYC, AMD EPYC 9755, Intel Xeon).", "r²SCAN+rVV10 points that relax a cluster (first steps chosen on PET-MAD-S v1.6.0, corrected to them), in the DFT code (82 atoms): 638 s on 8 vCPUs (Intel Xeon).", "r²SCAN+rVV10 points that relax a cluster, with the search for lower states (first steps chosen on PET-MAD-S v1.6.0, corrected to them), in the DFT code, 2 runs (81 to 82 atoms): 869 to 2,454 s each on 16 vCPUs (AMD EPYC, Intel Xeon).", "RPBE points that relax a cluster, with the search for lower states (first steps chosen on PET-MAD-S v1.6.0, corrected to them), in the DFT code, 2 runs (81 to 82 atoms): 460 to 1,909 s each on 16 vCPUs (Intel Xeon).", "PBEsol points that relax a cluster, with the search for lower states (first steps chosen on PET-MAD-S v1.6.0, corrected to them), in the DFT code, 2 runs (81 to 82 atoms): 1,029 to 1,097 s each on 16 vCPUs (Intel Xeon).", "r²SCAN+rVV10 single points of a cluster lifted off its slab, with the search for lower states, in the DFT code (2 atoms): 53 s on 8 vCPUs (Intel Xeon).", "r²SCAN+rVV10 relaxation of a clean slab (80 atoms): 507 s on 16 vCPUs (AMD EPYC).", "test of whether clusters break a slab's bonds, on the learned potential PET-MAD-S v1.6.0 (84 atoms): 185 s on 4 vCPUs (Intel Xeon).", "test of whether clusters break a slab's bonds, on the learned potential PET-OMat-S v1.0.0 (84 atoms): 173 s on 4 vCPUs (Intel Xeon).", "drawing of a cluster's random starts, 5 runs (81 to 83 atoms): 2 to 5 s each on 4 vCPUs (AMD EPYC, Intel Xeon).", "RPBE relaxation of a clean slab, 2 runs (80 atoms): 26 to 483 s each on 16 vCPUs (AMD EPYC).", "PBEsol relaxation of a clean slab, 2 runs (80 atoms): 29 to 568 s each on 16 vCPUs (AMD EPYC).", "r²SCAN+rVV10 single point of a clean slab, with the search for lower states, in the DFT code (80 atoms): 492 s on 16 vCPUs (AMD EPYC).", "r²SCAN+rVV10 states of a free atom in the DFT code (1 atoms): 108 s on 8 vCPUs (AMD EPYC).", "r²SCAN+rVV10 relaxation of a bulk metal in the DFT code (1 atoms): 13 s on 8 vCPUs (AMD EPYC).", "RPBE single point of a clean slab, with the search for lower states, in the DFT code (80 atoms): 256 s on 16 vCPUs (AMD EPYC).", "RPBE states of a free atom in the DFT code (1 atoms): 17 s on 8 vCPUs (AMD EPYC).", "RPBE relaxation of a bulk metal in the DFT code (1 atoms): 14 s on 8 vCPUs (AMD EPYC).", "PBEsol single point of a clean slab, with the search for lower states, in the DFT code (80 atoms): 253 s on 16 vCPUs (AMD EPYC).", "PBEsol states of a free atom in the DFT code (1 atoms): 21 s on 8 vCPUs (AMD EPYC).", "PBEsol relaxation of a bulk metal in the DFT code (1 atoms): 9 s on 8 vCPUs (AMD EPYC)."]}